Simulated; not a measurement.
{"series": "Adsorption of compounds of W on Ir(111), with a quarter layer of O in fcc hollows (2×2)", "what_changes": "the ligands", "about": "These values are gathered from the members' own records, and the series may have further members that aren't given here. A pair of members is compared in the methods that have both. The methods disagree on it if two put it in opposite orders, each by more than any stated margin, and it's otherwise too close to tell if one is within that margin. Signs are counted likewise. A percentage is null where the mean size is within the margin. Agreement between methods doesn't show that they're right.", "quantities": [{"quantity": "adsorption energy, in eV", "methods_and_checks": ["Plane-wave PAW DFT, with one adsorbate in a periodic slab's cell. A learned potential proposed the poses, r²SCAN+rVV10 relaxed the best, and the other functionals took its lowest structure, which they relaxed again on metals and left as it was elsewhere, so another form may be lower in them. Each value is for the lowest structure found in which the adsorbate stays whole, counted from the clean slab and the free adsorbate, and is negative for binding. A member that reacted in every start, or in effect in its lowest structure, is missing. Reactions weren't searched for and no barrier was calculated, so a member with no remark on a lower product may be only metastable too. Members can also differ in their cell, as each one's coverage shows, and unlike surfaces in their slab's thickness and in how fully they're ended."], "members": [{"member": "WOCl4", "note": "1.0 per nm²; W bonded to the surface's O at 1.80 Å, with 1 W–Cl bond much stretched, with 2 Ir–O bonds of the slab opened; the search also met a lower product of a reaction, at -3.01 eV in r²SCAN+rVV10; its class is unchecked against measurements; its own record has a doubt", "r²SCAN+rVV10": -2.7, "rev-vdW-DF2": -2.34}, {"member": "WCl5", "note": "1.0 per nm²; W bonded to the surface's O at 1.76 Å, with 2 Ir–O bonds of the slab opened; its class is unchecked against measurements", "r²SCAN+rVV10": -3.48, "rev-vdW-DF2": -3.27, "vdW-DF2": -2.57}, {"member": "WF6", "note": "1.0 per nm²; W bonded to the surface's O at 1.79 Å, with 2 W–F bonds much stretched, with 2 Ir–O bonds of the slab opened; its class is unchecked against measurements; its own record has a doubt", "r²SCAN+rVV10": -0.98, "rev-vdW-DF2": -0.53, "vdW-DF2": -0.35}, {"member": "WCl6", "note": "1.0 per nm²; Cl bonded to the surface's Ir at 2.40 Å, with 2 W–Cl bonds much stretched; the search also met a lower product of a reaction, at -3.83 eV in r²SCAN+rVV10; its class is unchecked against measurements; its own record has a doubt", "r²SCAN+rVV10": -1.63, "rev-vdW-DF2": -1.08}, {"member": "W(CO)6", "note": "1.0 per nm²; C bonded to the surface's Ir at 1.93 Å, with 2 Ir–O bonds of the slab opened; the search also met a lower product of a reaction, at -4.51 eV in r²SCAN+rVV10; its class is unchecked against measurements", "r²SCAN+rVV10": -1.08, "rev-vdW-DF2": -0.65}], "agreement": {"margin": 0.05, "all methods": {"on_each_member's_sign": {"agree": 5, "disagree": 0}, "on_each_pair's_order": {"agree": 10, "disagree": 0}}, "rev-vdW-DF2 against r²SCAN+rVV10": {"on_each_member's_sign": {"agree": 5, "disagree": 0}, "on_each_pair's_order": {"agree": 10, "disagree": 0}, "mean_difference": 0.4, "mean_absolute_difference_as_percent_of_the_mean_size": 20.3, "mean_absolute_difference_in_changes_between_members_as_percent_of_their_mean_size": 11.6}, "vdW-DF2 against r²SCAN+rVV10": {"on_each_member's_sign": {"agree": 2, "disagree": 0}, "on_each_pair's_order": {"agree": 1, "disagree": 0}, "mean_difference": 0.77, "mean_absolute_difference_as_percent_of_the_mean_size": 34.5, "mean_absolute_difference_in_changes_between_members_as_percent_of_their_mean_size": 11.2}}}]}